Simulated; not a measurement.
{"film": "amorphous InGaZnO₄ (cooled at 270 K/ps)", "defect": "one added F", "series": "Added F atoms in amorphous InGaZnO₄ (cooled at 270 K/ps), from site to site", "method": "Plane-wave PAW DFT in our DFT code, at the one k-point (¼, ¼, ¼) and at the film's own fixed lattice. r²SCAN found the structures, with the middle of a smooth cutoff at 330 eV in the searches and then at 540 eV. HSE06, DD-PBE0 and HISS are single points at those structures, at 510 eV. DD-PBE0 has 1/ε∞ = 0.279 of exact exchange, by the film's calculated ε∞, and HISS is a double range-separated hybrid. An even number of electrons was relaxed without spin, and then tested for a lower magnetic state in r²SCAN, but not in the hybrids. \"HSE06, relaxed\" is no single point, but has each structure converged again in HSE06. At each charge DFT relaxed starting structures about the site. Where a first round of those gave a form of the wanted sort, with an even number of electrons, a learned potential proposed more. The lowest form of that sort was taken, which needn't be the lowest in the cell. Where hops were searched, it then settled, step by step, into any lower minimum that it reaches with its charge kept, either over less than 0.2 eV or, if that minimum is no hop away, by a way no higher than its lowest hop. The film wasn't annealed about it. Only the ion F⁻ was searched, between the film's atoms or in the place of an O that it pushes out. The first starts lay within about 3.5 Å of the chosen O, and were followed wherever they relaxed to. A hop moves the defect by over 1.5 Å, or changes which anions are bonded to each other. It keeps its charge all the way, and in r²SCAN has a barrier back of at least 0.15 eV. Ways on which the charge leaves for a band weren't aimed at, and don't count. A move of under 2.5 Å counts only if the ion both loses a metal and gains one. Changing places with an O was hardly searched. A hop may only cross the void that it's in, and leaving that can take several times as much, so the lowest doesn't show how mobile it is. A hop's barrier is r²SCAN's highest saddle over the start, with no zero-point energy or correction for images. Where it has several, those within 0.1 eV of that one were tested too, and some lower ones, as where its prefactor is large. Its rate adds the waiting time over any of them that lengthens the wait by a quarter or more in some method. An untested one may still be the slowest. A rate is along that one way, and counts no time in any minimum but the start. A hop's end may fall further. A single hop may be undone, so these aren't the activation energies of diffusion. Climbing-image nudged elastic bands (NEBs) ran towards the likeliest neighbouring minima. A saddle was sought at each hump, and any that converged was relaxed down both sides, until saddles, or NEBs with no hump, joined the two ends, or a few rounds had run. The lowest hops found are given, with each sort of end in turn. Rates are from harmonic transition-state theory with quantum modes and no thermal expansion, times Skodje and Truhlar's tunnelling factor for a parabolic barrier. A prefactor is one saddle's rate divided by exp(−barrier/kT), so it includes the zero-point energy, which the barrier leaves out. Every method's rate has r²SCAN's prefactor, in which any other mode within 15 cm⁻¹ of zero counts as 15. The modes are the whole cell's, at the lower cutoff. Structures and charges are r²SCAN's. A way that was still unjoined after a few rounds of NEBs was dropped, unless those put it under every joined hop, in which case more were run. In, Ga and Zn count as bonded to O, F or N within 2.65, 2.35 and 2.5 Å, and to Cl within 0.35 more. Two anions are bonded within 2.1 Å, or 2.3 with Cl. A metal's count of O leaves out an added O₂. Its bond to O is broken or made if it passes that length by 0.15 Å on both sides.", "film's_making": "The film is modelled by 8 cubic, periodic and stoichiometric cells of 168 atoms, with no surface and no hydrogen of their own. A learned potential cooled each from a melt, at 270 K/ps from 1,900 to 700 K, at no pressure. r²SCAN relaxed the cells to zero pressure, though a cube keeps a shear stress of about 1 GPa, and aged them: it put a vacancy (neutral, and +2) or a proton at each O, or a hydride beside each metal atom, relaxed, undid that and relaxed again, and kept any form that was over 0.04 eV lower with no O–O or metal–metal bond. A wider search can still find lower ones. A sputtered or ALD film isn't made so, and its structure may differ.", "known_errors": "At 14 sites of seven such defects in two compositions, r²SCAN's search was repeated with about twice the starts and paths. Two, of F and Cl in an O's place, found lower starts and hadn't ended. Of the others' 14 lowest barriers, eight stayed within 0.05 eV, and six fell, by 3 to 23%, so a lower hop is often missed. Converged again in cells four times as large, in r²SCAN at the lower cutoff, 13 barriers moved by 0.06 eV (root mean square; 4% of their mean), and one of them by about 20%. Another, which moves 26 atoms, didn't converge there. At the same structures, 94 r²SCAN barriers, none of them O₂'s, differed in VASP by 0.05 eV (root mean square; 4% of their mean), and the oxide ion's by 9%. Against the RPA at the same structures, 131 barriers of F, Cl, N₂ and the oxide ion differed by 8% in r²SCAN, 4% in HSE06, 5% in DD-PBE0 and 14% in HISS (root mean squares, over their mean of 1.3 eV). These defects' prefactors weren't tested, and nor was the harmonic approximation.", "lab_check": "We know of no measured barrier or rate that is surely this defect's, so these values are unchecked.", "cell": {"atoms": "In24 Ga24 Zn24 O96", "side_Å": 13.05, "film's_density_g/cm³": 5.75}, "site": "cell 2, site 133, an O that was chosen at random, apart from its cell's others", "charges": [{"charge": "−1", "start": {"it_is": "a fluoride ion", "its_anions": [{"atom": "F", "its_metals_(and_how_many_O_each_has)": "Zn at 2.21 Å (4 O), In at 2.21 Å (5 O), In at 2.28 Å (5 O)", "Bader_charge_e": -0.81}]}, "search": "21 relaxations at neighbouring places, 34 NEBs and 38 saddles, some of which may be the same", "hops": [{"hop": "F moves to another place", "its_move_Å": 3.76, "its_metals": {"kept": "none", "lost": "In2Zn", "gained": "In2Zn2"}, "saddles_on_the_way": 1, "film's_change": {"furthest_move": "F by 3.76 Å", "move_over_0.5_Å": "1 F, 1 Zn, 4 O and 1 In", "bonds_broken": "1 In–O and 3 Zn–O", "bonds_made": "1 In–O and 1 Zn–O"}, "saddle": {"its_unstable_mode_moves_most": "F", "its_anions": [{"atom": "F", "its_metals_(and_how_many_O_each_has)": "Ga at 2.17 Å (5 O), In at 2.24 Å (5 O), Zn at 2.29 Å (3 O)", "Bader_charge_e": -0.8}], "atoms_within_3.5_Å_of_the_moving_F_xyz": "F 0.00 0.00 0.00; Ga 2.11 0.54 -0.06; In -0.49 2.18 -0.15; Zn -0.84 -1.33 -1.67; O 1.07 1.50 -1.64; O -2.32 0.33 0.82; O -0.73 -2.45 -0.16; O 2.17 -1.16 -0.88; O 1.40 1.97 1.02; Zn -2.04 -1.56 1.00; Zn 1.35 -2.38 0.40; Zn 1.13 0.05 -2.97; O 2.74 -0.31 1.68; O -2.36 -0.20 -2.38; In 1.59 0.90 2.86; Ga -2.08 1.20 2.43; Zn -3.23 0.81 -0.79; O -0.42 0.91 3.31", "imaginary_wavenumber_cm⁻¹": 78}, "end": {"it_is": "a fluoride ion", "its_anions": [{"atom": "F", "its_metals_(and_how_many_O_each_has)": "Zn at 2.04 Å (3 O), Zn at 2.13 Å (5 O), In at 2.17 Å (6 O), In at 2.53 Å (5 O)", "Bader_charge_e": -0.8}]}, "end_over_the_start_eV": {"r²SCAN": 1.0, "HSE06": 1.01, "DD-PBE0": 0.99, "HISS": 0.88, "HSE06, relaxed": 1.02}, "barrier_eV": {"r²SCAN": 1.36, "HSE06": 1.35, "DD-PBE0": 1.35, "HISS": 1.32, "HSE06, relaxed": 1.38}, "barrier's_range_across_methods": {"eV": 0.06, "percent_of_their_mean": 4}, "zero-point_change_eV": 0.04, "rates": {"100 °C": {"prefactor_THz": 5.3, "log10_of_the_rate_per_second": {"r²SCAN": -5.6, "HSE06": -5.6, "DD-PBE0": -5.6, "HISS": -5.1, "HSE06, relaxed": -5.9}, "range_in_decades": 0.8}, "250 °C": {"prefactor_THz": 6.8, "log10_of_the_rate_per_second": {"r²SCAN": -0.2, "HSE06": -0.2, "DD-PBE0": -0.2, "HISS": 0.1, "HSE06, relaxed": -0.4}, "range_in_decades": 0.6}, "400 °C": {"prefactor_THz": 7.6, "log10_of_the_rate_per_second": {"r²SCAN": 2.7, "HSE06": 2.7, "DD-PBE0": 2.7, "HISS": 3.0, "HSE06, relaxed": 2.6}, "range_in_decades": 0.4}}}, {"hop": "F moves to another place", "its_move_Å": 4.01, "its_metals": {"kept": "Zn", "lost": "In2", "gained": "InZn2"}, "saddles_on_the_way": 3, "film's_change": {"furthest_move": "F by 4.01 Å", "move_over_0.5_Å": "1 F, 2 O, 2 In and 1 Zn", "bonds_broken": "2 In–O and 2 Zn–O", "bonds_made": "3 In–O"}, "saddle": {"its_unstable_mode_moves_most": "F", "its_anions": [{"atom": "F", "its_metals_(and_how_many_O_each_has)": "Zn at 1.99 Å (4 O), In at 2.05 Å (5 O)", "Bader_charge_e": -0.79}], "atoms_within_3.5_Å_of_the_moving_F_xyz": "F 0.00 0.00 0.00; Zn 0.14 0.00 -1.99; In -0.26 0.18 2.02; O 0.73 -1.94 -1.34; O -0.88 1.69 -1.68; O -0.10 2.21 1.36; Zn -2.43 0.57 -0.71; O 1.34 -1.18 2.05; O -2.55 -0.36 1.04; O -1.74 -0.84 -2.01; Zn -0.91 2.84 -0.18; O 2.60 1.13 1.02; In 2.79 -0.97 0.65; Ga -0.96 -2.49 -1.68; O 3.20 -0.01 -1.32", "imaginary_wavenumber_cm⁻¹": 74}, "end": {"it_is": "a fluoride ion", "its_anions": [{"atom": "F", "its_metals_(and_how_many_O_each_has)": "In at 2.07 Å (4 O), Zn at 2.08 Å (4 O), Zn at 2.45 Å (4 O), Zn at 2.47 Å (4 O)", "Bader_charge_e": -0.8}]}, "end_over_the_start_eV": {"r²SCAN": 0.64, "HSE06": 0.44, "DD-PBE0": 0.4, "HISS": 0.18, "HSE06, relaxed": 0.45}, "barrier_eV": {"r²SCAN": 1.37, "HSE06": 1.24, "DD-PBE0": 1.2, "HISS": 1.01, "HSE06, relaxed": 1.27}, "barrier's_range_across_methods": {"eV": 0.36, "percent_of_their_mean": 30}, "zero-point_change_eV": 0.1, "rates": {"100 °C": {"prefactor_THz": 0.058, "log10_of_the_rate_per_second": {"r²SCAN": -7.7, "HSE06": -6.0, "DD-PBE0": -5.5, "HISS": -2.8, "HSE06, relaxed": -6.4}, "range_in_decades": 4.9}, "250 °C": {"prefactor_THz": 0.1, "log10_of_the_rate_per_second": {"r²SCAN": -2.2, "HSE06": -1.0, "DD-PBE0": -0.6, "HISS": 1.3, "HSE06, relaxed": -1.2}, "range_in_decades": 3.5}, "400 °C": {"prefactor_THz": 0.13, "log10_of_the_rate_per_second": {"r²SCAN": 0.9, "HSE06": 1.8, "DD-PBE0": 2.1, "HISS": 3.6, "HSE06, relaxed": 1.6}, "range_in_decades": 2.7}}}], "barriers_of_the_other_hops_that_were_found,_in_r²SCAN_at_the_lower_cutoff_eV": [1.43, 1.51, 1.53, 1.6, 2.12]}], "note_on_the_runs": "A run of rough relaxations has up to four, with the time of all and the steps of the longest.", "run_times": ["rough r²SCAN relaxations of a search, in our DFT code, 6 runs (169 atoms): 151 to 1,171 s each on 4 vCPUs (AMD EPYC, Intel Xeon).", "rough r²SCAN bands, with their saddles and descents, in our DFT code, 34 runs (169 atoms): 188 to 10,187 s each on 4 vCPUs (AMD EPYC, Intel Xeon).", "r²SCAN saddle search and single point, in our DFT code, 2 runs (169 atoms): 331 to 355 s each on 8 vCPUs (AMD EPYC).", "single points in HSE06, DD-PBE0, HISS, with the search for lower states, in our DFT code, 4 runs (169 atoms): 42 to 59 s each on one H100.", "HSE06 saddle search and single point, in our DFT code, 2 runs (169 atoms): 28 to 55 s each on one H100.", "r²SCAN relaxation and single point, in our DFT code, 2 runs (169 atoms): 249 to 299 s each on 8 vCPUs (Intel Xeon).", "HSE06 relaxation and single point, in our DFT code, 2 runs (169 atoms): 26 to 35 s each on one H100.", "the whole cell's rough r²SCAN force constants, by finite differences, in our DFT code, 5 runs (169 atoms): 206 to 267 s each on one H100.", "single points in r²SCAN, HSE06, DD-PBE0, HISS, with the search for lower states, in our DFT code, 3 runs (169 atoms): 51 to 58 s each on one H100."]}